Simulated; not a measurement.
{"series": "Adsorption of compounds of S on Ir(111), with a quarter layer of O in fcc hollows (2×2)", "what_changes": "the ligands", "about": "These values are gathered from the members' own records, and the series may have further members that aren't given here. A pair of members is compared in the methods that have both. The methods disagree on it if two put it in opposite orders, each by more than any stated margin, and it's otherwise too close to tell if one is within that margin. Signs are counted likewise. A percentage is null where the mean size is within the margin. Agreement between methods doesn't show that they're right.", "quantities": [{"quantity": "adsorption energy, in eV", "methods_and_checks": ["Plane-wave PAW DFT, with one adsorbate in a periodic slab's cell. A learned potential proposed the poses, r²SCAN+rVV10 relaxed the best, and the other functionals took its lowest structure, which they relaxed again on metals and left as it was elsewhere, so another form may be lower in them. Each value is for the lowest structure found in which the adsorbate stays whole, counted from the clean slab and the free adsorbate, and is negative for binding. A member that reacted in every start, or in effect in its lowest structure, is missing. Reactions weren't searched for and no barrier was calculated, so a member with no remark on a lower product may be only metastable too. Members can also differ in their cell, as each one's coverage shows, and unlike surfaces in their slab's thickness and in how fully they're ended."], "members": [{"member": "SOCl2", "note": "1.0 per nm²; S bonded to the surface's Ir at 2.18 Å; the search also met a lower product of a reaction, at -3.13 eV in r²SCAN+rVV10; its class is unchecked against measurements", "r²SCAN+rVV10": -1.41, "rev-vdW-DF2": -1.05, "vdW-DF2": -0.6}, {"member": "SF4", "note": "1.0 per nm²; S bonded to the surface's Ir at 2.23 Å; the search also met a lower product of a reaction, at -2.18 eV in r²SCAN+rVV10; its class is unchecked against measurements", "r²SCAN+rVV10": -0.82, "rev-vdW-DF2": -0.38, "vdW-DF2": -0.33}, {"member": "SF6", "note": "1.0 per nm²; no bond to the surface; its class is unchecked against measurements", "r²SCAN+rVV10": -0.36, "rev-vdW-DF2": -0.24, "vdW-DF2": -0.27}], "agreement": {"margin": 0.05, "all methods": {"on_each_member's_sign": {"agree": 3, "disagree": 0}, "on_each_pair's_order": {"agree": 3, "disagree": 0}}, "rev-vdW-DF2 against r²SCAN+rVV10": {"on_each_member's_sign": {"agree": 3, "disagree": 0}, "on_each_pair's_order": {"agree": 3, "disagree": 0}, "mean_difference": 0.307, "mean_absolute_difference_as_percent_of_the_mean_size": 35.5, "mean_absolute_difference_in_changes_between_members_as_percent_of_their_mean_size": 30.5}, "vdW-DF2 against r²SCAN+rVV10": {"on_each_member's_sign": {"agree": 3, "disagree": 0}, "on_each_pair's_order": {"agree": 3, "disagree": 0}, "mean_difference": 0.463, "mean_absolute_difference_as_percent_of_the_mean_size": 53.7, "mean_absolute_difference_in_changes_between_members_as_percent_of_their_mean_size": 68.6}}}]}